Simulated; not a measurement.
{"series": "incorporation of an adatom, as the face changes (dopant: Sc; its sublattice: cation sites; crystal: AlN; cover: none)", "what_changes": "the face", "about": "These values are gathered from the members' own records, and the series may have further members that aren't given here. A pair of members is compared in the methods that have both. The methods disagree on it if two put it in opposite orders, each by more than any stated margin, and it's otherwise too close to tell if one is within that margin. Signs are counted likewise. A percentage is null where the mean size is within the margin. Agreement between methods doesn't show that they're right.", "quantities": [{"quantity": "the incorporation energy, in eV", "methods_and_checks": ["Plane-wave PAW DFT on slabs in the DFT code, with no zero-point terms. A learned potential proposed the structures, r²SCAN+rVV10 converged them, and any other method is a single point on those. This sort of energy hasn't been checked against measurements. RPBE has no dispersion term, so can put a state that dispersion binds, as it does a large adsorbed molecule, far too high. The methods' agreement is therefore also counted without it."], "members": [{"member": "(10-10)", "r²SCAN+rVV10": -0.46, "HSE06-D3(BJ)": -0.61, "rev-vdW-DF2": -0.54, "RPBE": -0.49}, {"member": "(11-20)", "note": "Its own record lists a doubt.", "r²SCAN+rVV10": -1.31, "HSE06-D3(BJ)": -1.32, "rev-vdW-DF2": -1.44, "RPBE": -1.48}], "agreement": {"margin": 0.03, "all methods but RPBE": {"on_each_member's_sign": {"agree": 2, "disagree": 0}, "on_each_pair's_order": {"agree": 1, "disagree": 0}}, "all methods": {"on_each_member's_sign": {"agree": 2, "disagree": 0}, "on_each_pair's_order": {"agree": 1, "disagree": 0}}, "HSE06-D3(BJ) against r²SCAN+rVV10": {"on_each_member's_sign": {"agree": 2, "disagree": 0}, "on_each_pair's_order": {"agree": 1, "disagree": 0}, "mean_difference": -0.08, "mean_absolute_difference_as_percent_of_the_mean_size": 9.0, "mean_absolute_difference_in_changes_between_members_as_percent_of_their_mean_size": 16.5}, "rev-vdW-DF2 against r²SCAN+rVV10": {"on_each_member's_sign": {"agree": 2, "disagree": 0}, "on_each_pair's_order": {"agree": 1, "disagree": 0}, "mean_difference": -0.105, "mean_absolute_difference_as_percent_of_the_mean_size": 11.9, "mean_absolute_difference_in_changes_between_members_as_percent_of_their_mean_size": 5.9}, "RPBE against r²SCAN+rVV10": {"on_each_member's_sign": {"agree": 2, "disagree": 0}, "on_each_pair's_order": {"agree": 1, "disagree": 0}, "mean_difference": -0.1, "mean_absolute_difference_as_percent_of_the_mean_size": 11.3, "mean_absolute_difference_in_changes_between_members_as_percent_of_their_mean_size": 16.5}}}]}